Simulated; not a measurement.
{"formula": "MnNi9In2", "space_group": "P4/mmm", "property": "magnetic ground state among collinear orders", "method": {"name": "r²SCAN", "program": "dft", "known_error": "On metals of V to Ni other than oxides and halides in our tests, it told rightly whether a magnet has a net moment or is an antiferromagnet in 82 of 96, made strong magnets' net moments 14% too large on average, and gave moments to 13 of 22 that have no magnetic order. Its competing phases and elements may have used any of our builds. Put on one zero, their energies agreed within 0.13 meV per atom in nine of ten, but about one magnetic run in fifty ended in another state."}, "notes": ["The moments are spins alone, and a site's is that within a sphere whose radius is about 0.4 of its atom's shortest bond.", "A label such as Ni1 counts that element's sites, in the structure's order.", "Moments that are too large can reverse the polarisation's sign, as they do in iron.", "In our tests r²SCAN made most magnetic metals' net moments too large, a few by over half. A weak moment can be several times too large, and even a large one may not be real."], "caution": "Some of these results are doubtful; see the notes after them.", "structure": {"cell": {"a": 3.659, "c": 10.89}, "sites": [["Mn", "1a", 0, 0, 0], ["Ni", "1c", 0.5, 0.5, 0], ["Ni", "2e", 0, 0.5, 0.5], ["Ni", "2h", 0.5, 0.5, 0.3294], ["Ni", "4i", 0, 0.5, 0.1554], ["In", "2g", 0, 0, 0.3281]], "relaxed_in": "r²SCAN", "starting_structure": "a guess, made by putting other elements into a known structure and scaling its cell"}, "values": {"magnetic_order": "ferromagnetic", "kind_of_order_is_decided_in_this_method": true, "net_moment_μB_per_formula_unit": 7.43, "magnetisation_T": 0.59, "site_moments_μB": {"Mn": 3.54, "Ni1": 0.7, "Ni2": 0.35, "Ni3": 0.38, "Ni4": 0.59}, "spin_polarisation_at_fermi_level_percent": -34, "list_of_orders": [{"order": "parallel spins", "energy_meV_per_magnetic_atom": 0}, {"order": "spins opposed in none of the Mn–Mn pairs at 3.66 Å and half at 10.89 Å", "energy_meV_per_magnetic_atom": 5.6}, {"order": "spins opposed in none of the Mn–Mn pairs at 3.66 Å and all at 10.89 Å", "energy_meV_per_magnetic_atom": 7.1}, {"order": "spins opposed in half of the Mn–Mn pairs at 3.66 Å and none at 10.89 Å", "energy_meV_per_magnetic_atom": 50}, {"order": "spins opposed in all of the Mn–Mn pairs at 3.66 Å and all at 10.89 Å", "energy_meV_per_magnetic_atom": 60}]}, "ground_state": {"method": "r²SCAN", "program": "dft", "energy_above_hull_meV_per_atom": 57}, "notes_on_the_results": {"notes": ["By their coarse meshes of k-points, the list's energies can be several meV off.", "The polarisation is averaged over about 0.1 eV, and is negative since it favours the minority spin.", "This is the lowest state found from eight collinear starts. The list's distances and energies, per magnetic atom, are from rougher runs with fewer k-points, on the structure relaxed from parallel spins. With the two compared states relaxed and with the full k-points, the best other state of short period (spins opposed in none of the pairs at 3.66 Å and all at 10.89 Å) lies 10.8 meV per magnetic atom higher. An order that turns over less often, as with two layers up and two down, or unevenly, as with one spin in four, lies closer to parallel spins, at +5.6 meV per magnetic atom in the rougher runs, but isn't counted as the best other state. The list leaves out further states, from +50 up. The atoms that count as magnetic here are all of the Mn and 5/9 of the Ni."]}}